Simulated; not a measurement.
{"formula": "MnZr6Cl15", "space_group": "Im-3m", "property": "a calculation that gave no result", "of": {"calculation": "magnetocrystalline anisotropy", "settings": {"functional": "r2SCAN", "self-consistent": false}}, "method": {"name": "magnetocrystalline anisotropy, for the crystal as relaxed in r²SCAN+rVV10", "program": "dft"}, "notes": ["The remaining notes are on the crystal's structure and ground state.", "Without a U, r²SCAN+rVV10 can turn an insulating oxide or halide with moments into a metal.", "r²SCAN+rVV10 can give a metal moments that are too large, or that the real one lacks, and can choose the wrong order."], "caution": "The crystal's structure or ground state is in some doubt; see the notes after the results.", "structure": {"cell": {"a": 10.191}, "sites": [["Mn", "2a", 0, 0, 0], ["Zr", "12e", 0.2403, 0, 0], ["Cl", "6b", 0, 0.5, 0.5], ["Cl", "24h", 0, 0.2498, 0.2498]], "relaxed_in": "r²SCAN+rVV10", "starting_structure": "a guess, made by putting other elements into another crystal's structure, and relaxing or resizing it with learned potentials"}, "ground_state": {"method": "r²SCAN+rVV10", "program": "dft", "energy_above_hull_meV_per_atom": 41, "magnetic_order": "ferrimagnetic", "kind_of_order_is_decided_in_this_method": false}, "notes_on_the_results": {"notes": ["The anisotropy is not settled, since the spins' response to spin–orbit coupling could not be solved.", "The remaining notes are on the crystal's structure and ground state.", "The magnetic order is undecided, since the lowest states are too close to rank with confidence.", "A distortion to a lower symmetry strains the crystal by up to 1.4% and shifts atoms by up to 0.04 Å, which is averaged out in the structure that is given."]}, "run_times": {"this_calculation": ["r²SCAN single point with force-theorem magnetic anisotropy, stopped by an error (22 atoms, 5×5×5 k-mesh, spin-polarised): 2.4 min on 16 vCPUs (Intel Xeon)."]}}